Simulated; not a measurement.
{"formula": "YPdGa4", "space_group": "Cmcm", "property": "plasma frequency and Fermi velocity", "method": {"name": "r²SCAN", "program": "The DFT code and BoltzTraP2 26.3.1", "known_error": "In our tests on 28 metals, its plasma frequencies missed the measured ones by 13% in the median and were mostly too high, most of all in the magnets Fe and FeSn, at 1.7 and 2.6 times the measured."}, "notes": ["BoltzTraP2 interpolated the bands from 1122 irreducible k-points. The sums over the Fermi surface are at 300 K, without spin–orbit coupling. The plasma frequency is Drude's, unscreened. All electrons are taken to have one mean free path λ, which isn't calculated. Correlations that make electrons heavier are left out."], "values": {"plasma_frequency_eV": 4.56, "rms_fermi_velocity_1e5_m_per_s": 7.24, "resistivity_times_mean_free_path_1e-16_ohm_m2": 18.5, "lowest_plasma_frequency_eV": 3.58, "highest_plasma_frequency_eV": 5.34, "resistivity_times_mean_free_path_along_best_axis_1e-16_ohm_m2": 14.2, "resistivity_times_mean_free_path_along_worst_axis_1e-16_ohm_m2": 26.5}, "structure": {"cell": {"a": 4.219, "b": 15.387, "c": 6.659}, "sites": [["Y", "4c", 0, 0.3789, 0.25], ["Pd", "4c", 0, 0.7229, 0.25], ["Ga", "4a", 0, 0, 0], ["Ga", "4c", 0, 0.5636, 0.25], ["Ga", "8f", 0, 0.1767, 0.0515]], "relaxed_in": "r²SCAN", "starting_structure": "a guess, made by putting other elements into another crystal's structure, and relaxing or resizing it with learned potentials"}, "ground_state": {"method": "r²SCAN", "program": "dft", "energy_above_hull_meV_per_atom": 26, "magnetic_order": "none"}, "notes_on_the_results": {"notes": ["The plasma frequency is 5.34 eV along a, 4.59 along c and 3.58 along b, with a root mean square of 4.56. On their own k-mesh, these sums have 0.27 states per eV and atom at the Fermi level.", "The resistivity times λ is 14.2 × 10⁻¹⁶ Ω m² along a, 18.5 along c and 26.5 along b, with a harmonic mean of 18.5."]}, "run_times": {"this_property": ["r²SCAN single point with band energies, 7 runs (12 atoms, 240 k-points): from 11 s (bands at 80 k-points) to 33 s (bands at 1,122 k-points) on 16 vCPUs, summing to 2.1 min.", "BoltzTraP2, band interpolation and Boltzmann transport, 4 runs (12 atoms, 6 bands): from 6 s (201 irreducible k-points) to 12 s (1,122 irreducible k-points) on 4 vCPUs, summing to 32 s.", "Together these used 37 vCPU-minutes."]}}